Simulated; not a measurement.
{"material": "P4₂/mnm MoO₂(001) on Fm-3m CaTe(100)", "family": "metals on semiconductors and insulators", "design": {"substrate": "CaTe", "film": "MoO2 P4_2/mnm", "fit": 1}, "method": "One abrupt interface between two stoichiometric slabs in vacuum, at 0 K, with the film strained to the substrate. Indices are on the axes of each space group's standard setting. Each crystal was relaxed beforehand in r²SCAN+rVV10 in VASP. The learned potential PET-MAD ranked its faces and endings, and with D3 chose the arrangement, and but for magnetic metals and some other magnets set the film's thinning and inner displacements and each slab's far face, which DFT holds as they are. r²SCAN+rVV10 in our DFT code (PAW, 480 eV, dipole correction) relaxed up to 6 Å on each side of the interface, and the same atoms of each slab alone, for up to three pairs of endings. The values are those of the pair with the highest work of separation less the cost of its two cuts, which is the potential's less what the bare slabs gain in DFT. Band edges are those of the unstrained bulk crystals in HSE06, plus any spin–orbit shift from r²SCAN in VASP, lined up by the atoms' potentials in each slab's middle, and followed to the interface along any field there.", "check_against_measurements": {"summary": "The barriers were compared with published measurements on 249 pairs, whatever face was measured and with a pair's two barriers related by its measured gap, and were 0.45 eV off for electrons and 0.53 for holes (root mean square), with the largest misses on wide gaps. Their differences between two substrates under one metal beat predicting none, though for electrons only narrowly without the gaps of over 5 eV, but those between two metals on one substrate didn't: they were 0.44 eV off against 0.38, though 70% of those measured at 0.2 eV or more had the right sign. The works were compared with those of 62 pairs, mostly from liquid drops on ceramics or glass and then raised by 28% (the median by which the solid metals' calculated surface energies exceed their liquids' measured surface tensions), and were 0.76 J/m² too high on average, most of all on nitrides, SiC and diamond, and their differences were worse than predicting none (1.04 against 0.54 J/m²). The dipole is unchecked. Where two metals' barriers were calculated to differ by 0.65 eV or more, the measured difference was typically a third of that, so a ranking of metals is the calculation's, and may not hold in real contacts. The 25 electron barriers that were calculated at 0.6 eV or less, with 1.5 eV or more for holes, were 0.5 eV too low on average. About a fifth of the library was added after this comparison: most of its magnets, ordered alloys and semimetals, every crystal of over 24 atoms, and those with Pr, Nd or a noble gas. Eleven electron barriers with those metals, seven of them Cr's, were then 0.77 eV off, or 0.43 without Cr on BN, which was 2.2 eV too low. Three more were stopped unfinished.", "properties": {"electron barrier": {"bar": "missed, with an error in a change of substrate of 0.63 eV, against a bar of 0.40 and 1.31 for predicting no change", "least_change_taken_as_resolved": "0.65 eV"}, "hole barrier": {"bar": "missed, with an error in a change of substrate of 0.80 eV, against a bar of 0.40 and 1.71 for predicting no change", "least_change_taken_as_resolved": "0.8 eV"}}, "failed": {"a barrier's change between two metals on one substrate": "an error of 0.44 eV, against a bar of 0.40 and 0.38 for predicting no change", "work of separation": "an error in a change of 1.04 J/m², against a bar of 0.45 and 0.54 for predicting no change"}}, "known_limit": "Against measurements of liquid metals on crystals with a gap, this method's works of separation did worse than predicting no change. They are those of ideal, clean faces, and can be many times the measured ones, above all on diamond, SiC and nitrides. Our DFT code often warns that a k-mesh, which is shifted off Γ, lacks the crystal's symmetry. For 107 bulk crystals with that warning, the HSE06 gaps were within 0.1 eV of VASP's. Its effect on the slabs is untested.", "warnings": ["MoO₂ is taken to have no magnetic order, and so has no spin here, whether or not r²SCAN would give it a moment.", "Nothing tests how far the two crystals would react in time, or whether this interface could be grown. Other faces, endings or oxygen contents can give very different values."], "caution": "Some of these results are doubtful; see the notes after them.", "substrate": {"formula": "CaTe", "space_group": "Fm-3m", "lattice_lengths_A": [6.36, 6.36, 6.36], "face": "(100)", "cells_in_the_ending": 1, "outer_planes_before_relaxing": "CaTe, CaTe at 3.2 Å", "on_the_relaxed_bare_face": "each element's outermost atom lies at a depth of 0.0 Å for Te and 0.2 Å for Ca", "hse06_gap_eV": 2.02, "r2scan_rvv10_gap_without_spin_orbit_coupling_eV": 1.9, "spin_orbit_coupling_included": true, "bare_ionisation_energy_eV": 4.66, "bare_electron_affinity_eV": 2.64}, "film": {"formula": "MoO2", "space_group": "P4_2/mnm", "lattice_lengths_A": [4.912, 4.912, 2.706], "face": "(001)", "cells_in_the_ending": 1, "outer_planes_before_relaxing": "MoO₂, MoO₂ at 1.4 Å, MoO₂ at 2.7 Å", "on_the_relaxed_bare_face": "each element's outermost atom lies at a depth of 0.0 Å for O and 1.3 Å for Mo", "note": "The lattice lengths are the unstrained crystal's, and the bare levels the strained film's.", "bare_work_function_eV": 4.93}, "fit": "4 cells of MoO₂(001) on 5 of CaTe(100), with [010] along [01-3], in 101.1 Å² and 168 atoms; the film is strained by +2.4% and +2.4% in the plane and −1.4% along its normal", "values": {"electron_barrier_eV": 1.85, "hole_barrier_eV": 0.18, "work_of_separation_J_per_m2": 0.79, "shortest_distance_across_A": 2.2, "interface_dipole_eV": 0.44}, "standard_errors": {}, "definitions": {"electron_barrier_eV": "The substrate's conduction edge less the Fermi level.", "hole_barrier_eV": "The Fermi level less the substrate's valence edge.", "work_of_separation_J_per_m2": "The energy to part the interface into two relaxed slabs, with the film still strained.", "shortest_distance_across_A": "The shortest distance between an atom of the substrate and one of the film.", "interface_dipole_eV": "How far joining raises the film's levels against the substrate's, from where a common vacuum level puts them."}, "search": ["the learned potential PET-MAD, with D3's dispersion, relaxed 32 placings, and has a work of separation of 0.78 J/m² for this one", "CaTe ends, before relaxing and in one cell of its face, in CaTe, CaTe at 3.2 Å", "MoO₂ ends, before relaxing and in one cell of its face, in MoO₂, MoO₂ at 1.4 Å, MoO₂ at 2.7 Å"], "other_endings": [], "bonding": "shortest distance across 2.20 Å (O–Ca, the film's atom first); contacts within 1.17 times their covalent radii and 0.7 Å of both atoms' shortest: O–Ca 5.9 per nm² at 2.20–2.74 Å, Mo–Te 4.0 per nm² at 2.86–3.25 Å", "structure": {"cell_A": [[4.497, 8.994, 0.0], [-8.994, 4.497, 0.0], [0.0, 0.0, 43.2]], "symbols": "Ca Te Ca Te Ca Te Ca Te Ca Te Ca Te Ca Te Ca Te Ca Te Ca Te Ca Te Ca Te Ca Te Ca Te Ca Te Ca Te Ca Te Ca Te Ca Te Ca Te Ca Te Ca Te Ca Te Ca Te Ca Te Ca Te Ca Te Ca Te Ca Te Ca Te Mo O O Mo O O Mo O O Mo O O Mo O O Mo O O Mo O O Mo O O Mo O O Mo O O Mo O O Mo O O Mo O O Mo O O Mo O O Mo O O Mo O O Mo O O Mo O O Mo O O Mo O O Mo O O Mo O O Mo O O Mo O O Mo O O Mo O O Mo O O Mo O O Mo O O Mo O O Mo O O Mo O O Mo O O Mo O O Mo O O", "substrate_atoms": 60, "positions_from_the_learned_potential_A": [[-2.24, 6.74, 7.09], [-4.49, 4.5, 6.92], [-4.49, 4.5, 10.13], [-2.25, 6.75, 10.18], [-2.25, 6.75, 13.34], [-4.5, 4.5, 13.34], [-4.5, 4.5, 16.52], [-2.25, 6.75, 16.52], [-2.24, 6.67, 19.73], [-4.51, 4.52, 19.7], [-4.5, 4.55, 23.55], [-2.13, 6.72, 22.99], [-2.24, 11.24, 7.09], [-4.49, 8.99, 6.92], [-4.49, 9.0, 10.13], [-2.25, 11.24, 10.18], [-2.25, 11.24, 13.34], [-4.5, 8.99, 13.34], [-4.5, 8.99, 16.52], [-2.25, 11.24, 16.52], [-2.25, 11.3, 19.73], [-4.43, 8.98, 19.7], [-4.4, 9.08, 22.95], [-2.33, 11.36, 22.88], [-6.74, 6.74, 7.09], [-8.99, 4.5, 6.92], [-8.99, 4.5, 10.13], [-6.74, 6.75, 10.18], [-6.75, 6.75, 13.34], [0.0, 0.0, 13.34], [0.0, 0.0, 16.52], [-6.75, 6.75, 16.52], [-6.69, 6.76, 19.7], [-0.03, 0.04, 19.6], [4.31, 9.02, 22.65], [-6.57, 6.73, 22.87], [2.25, 6.74, 7.09], [0.0, 4.5, 6.92], [0.01, 4.5, 10.13], [2.25, 6.75, 10.18], [2.25, 6.75, 13.34], [0.0, 4.5, 13.34], [0.0, 4.5, 16.52], [2.25, 6.75, 16.52], [2.23, 6.69, 19.71], [0.01, 4.45, 19.74], [0.21, 4.32, 23.18], [2.2, 6.68, 22.82], [-2.24, 2.25, 7.09], [0.0, 8.99, 6.92], [0.01, 9.0, 10.13], [-2.25, 2.25, 10.18], [-2.25, 2.25, 13.34], [0.0, 8.99, 13.34], [0.0, 8.99, 16.52], [-2.25, 2.25, 16.52], [-2.32, 2.3, 19.65], [-0.04, 8.98, 19.63], [-0.03, 9.02, 22.74], [-2.36, 2.36, 22.73], [-1.5, 5.87, 36.04], [3.49, 7.53, 36.28], [0.26, 6.46, 36.26], [1.87, 6.99, 34.94], [2.5, 5.12, 34.92], [1.25, 8.87, 34.93], [-1.49, 5.87, 33.61], [3.37, 7.48, 33.64], [0.39, 6.5, 33.63], [1.88, 6.99, 32.43], [2.52, 5.09, 32.25], [1.24, 8.9, 32.25], [-1.49, 5.87, 30.86], [3.36, 7.49, 30.87], [0.4, 6.5, 30.86], [1.88, 6.99, 29.43], [2.52, 5.1, 29.54], [1.22, 8.88, 29.53], [-1.56, 5.87, 28.22], [3.34, 7.49, 28.08], [0.33, 6.5, 28.21], [1.69, 6.91, 26.96], [2.5, 5.12, 26.85], [1.36, 8.86, 26.83], [-1.58, 5.86, 25.74], [-4.79, 12.88, 24.77], [0.25, 6.37, 25.68], [0.75, 10.37, 36.04], [1.24, 3.04, 36.28], [-1.99, 1.96, 36.26], [-0.37, 2.49, 34.94], [0.26, 0.62, 34.92], [-1.0, 4.37, 34.93], [0.75, 10.36, 33.61], [1.12, 2.99, 33.64], [-1.86, 2.0, 33.63], [-0.37, 2.49, 32.43], [0.27, 0.59, 32.25], [-1.01, 4.4, 32.25], [0.75, 10.37, 30.86], [1.11, 2.99, 30.87], [-1.85, 2.0, 30.86], [-0.37, 2.5, 29.45], [0.25, 0.58, 29.51], [-1.03, 4.41, 29.52], [0.77, 10.34, 28.19], [1.12, 3.07, 28.23], [-1.84, 1.96, 28.2], [-0.34, 2.53, 26.97], [-8.45, 5.21, 26.88], [-1.13, 4.36, 26.87], [1.13, 10.43, 25.72], [0.95, 3.33, 25.49], [-1.58, 1.87, 25.61], [-6.0, 8.12, 36.04], [-1.01, 9.78, 36.28], [-4.24, 8.71, 36.26], [-2.62, 9.24, 34.94], [-1.99, 7.37, 34.92], [-3.24, 11.12, 34.93], [-5.99, 8.12, 33.61], [-1.13, 9.73, 33.64], [-4.11, 8.74, 33.63], [-2.62, 9.24, 32.43], [-1.98, 7.34, 32.25], [-3.26, 11.15, 32.25], [-5.99, 8.12, 30.86], [-1.14, 9.74, 30.87], [-4.1, 8.75, 30.86], [-2.62, 9.25, 29.44], [-2.0, 7.36, 29.54], [-3.29, 11.13, 29.52], [-6.01, 8.11, 28.2], [-1.16, 9.72, 28.07], [-4.13, 8.76, 28.16], [-2.71, 9.24, 26.98], [-2.1, 7.41, 26.73], [-3.23, 11.14, 26.69], [-6.17, 8.06, 25.71], [-0.23, 9.69, 24.85], [-4.52, 8.73, 25.22], [-3.75, 12.61, 36.04], [-3.25, 5.29, 36.28], [-6.48, 4.21, 36.26], [-4.87, 4.74, 34.94], [-4.24, 2.87, 34.92], [-5.49, 6.62, 34.93], [-3.74, 12.61, 33.61], [-3.38, 5.24, 33.64], [-6.35, 4.25, 33.63], [-4.87, 4.74, 32.43], [-4.23, 2.84, 32.25], [-5.51, 6.65, 32.25], [-3.74, 12.62, 30.86], [-3.39, 5.24, 30.87], [-6.35, 4.25, 30.86], [-4.89, 4.72, 29.44], [-4.24, 2.82, 29.52], [-5.51, 6.64, 29.52], [-3.79, 12.62, 28.18], [-3.4, 5.27, 28.21], [-6.34, 4.16, 28.18], [-4.82, 4.74, 26.96], [-4.15, 2.83, 26.8], [-5.58, 6.6, 26.83], [-3.32, 12.78, 25.69], [-3.43, 5.14, 25.56], [-6.06, 4.38, 25.4]], "relaxed_positions_A": [[-2.24, 6.74, 7.09], [-4.49, 4.5, 6.92], [-4.49, 4.5, 10.13], [-2.25, 6.75, 10.18], [-2.25, 6.75, 13.34], [-4.5, 4.5, 13.34], [-4.5, 4.5, 16.52], [-2.25, 6.75, 16.52], [-2.25, 6.71, 19.69], [-4.51, 4.54, 19.73], [-4.49, 4.58, 23.53], [-2.11, 6.76, 23.03], [-2.24, 11.24, 7.09], [-4.49, 8.99, 6.92], [-4.49, 9.0, 10.13], [-2.25, 11.24, 10.18], [-2.25, 11.24, 13.34], [-4.5, 8.99, 13.34], [-4.5, 8.99, 16.52], [-2.25, 11.24, 16.52], [-2.25, 11.32, 19.72], [-4.44, 9.01, 19.72], [-4.41, 9.09, 22.94], [-2.32, 11.35, 22.96], [-6.74, 6.74, 7.09], [-8.99, 4.5, 6.92], [-8.99, 4.5, 10.13], [-6.74, 6.75, 10.18], [-6.75, 6.75, 13.34], [0.0, 0.0, 13.34], [0.0, 0.0, 16.52], [-6.75, 6.75, 16.52], [-6.69, 6.77, 19.68], [-0.03, 0.06, 19.62], [4.3, 9.06, 22.67], [-6.56, 6.73, 22.9], [2.25, 6.74, 7.09], [0.0, 4.5, 6.92], [0.01, 4.5, 10.13], [2.25, 6.75, 10.18], [2.25, 6.75, 13.34], [0.0, 4.5, 13.34], [0.0, 4.5, 16.52], [2.25, 6.75, 16.52], [2.25, 6.72, 19.72], [0.01, 4.48, 19.76], [0.21, 4.35, 23.02], [2.21, 6.7, 22.9], [-2.24, 2.25, 7.09], [0.0, 8.99, 6.92], [0.01, 9.0, 10.13], [-2.25, 2.25, 10.18], [-2.25, 2.25, 13.34], [0.0, 8.99, 13.34], [0.0, 8.99, 16.52], [-2.25, 2.25, 16.52], [-2.31, 2.32, 19.63], [-0.03, 9.0, 19.62], [0.0, 9.04, 22.69], [-2.37, 2.42, 22.76], [-1.52, 5.84, 36.01], [3.47, 7.5, 36.25], [0.24, 6.43, 36.24], [1.85, 6.96, 34.91], [2.48, 5.09, 34.89], [1.23, 8.84, 34.9], [-1.52, 5.84, 33.58], [3.35, 7.45, 33.61], [0.37, 6.46, 33.6], [1.86, 6.96, 32.4], [2.49, 5.05, 32.23], [1.22, 8.87, 32.23], [-1.52, 5.84, 30.84], [3.34, 7.46, 30.84], [0.37, 6.47, 30.84], [1.86, 6.96, 29.44], [2.51, 5.09, 29.52], [1.2, 8.83, 29.52], [-1.58, 5.83, 28.23], [3.35, 7.47, 28.08], [0.34, 6.46, 28.21], [1.73, 6.88, 26.96], [2.47, 5.08, 26.89], [1.33, 8.84, 26.87], [-1.57, 5.85, 25.67], [-4.73, 12.81, 24.77], [0.21, 6.33, 25.67], [0.73, 10.33, 36.01], [1.22, 3.0, 36.25], [-2.01, 1.93, 36.24], [-0.4, 2.46, 34.91], [0.23, 0.59, 34.89], [-1.02, 4.34, 34.9], [0.73, 10.33, 33.58], [1.1, 2.96, 33.61], [-1.88, 1.97, 33.6], [-0.39, 2.46, 32.4], [0.25, 0.56, 32.23], [-1.03, 4.37, 32.23], [0.73, 10.33, 30.84], [1.09, 2.96, 30.84], [-1.87, 1.97, 30.84], [-0.4, 2.48, 29.44], [0.22, 0.57, 29.51], [-1.05, 4.36, 29.51], [0.71, 10.3, 28.24], [1.1, 3.02, 28.21], [-1.86, 1.94, 28.17], [-0.35, 2.5, 26.96], [-8.46, 5.15, 26.89], [-1.12, 4.33, 26.89], [1.21, 10.41, 25.71], [0.97, 3.34, 25.45], [-1.5, 1.73, 25.52], [-6.02, 8.08, 36.01], [-1.03, 9.75, 36.25], [-4.26, 8.67, 36.24], [-2.64, 9.21, 34.91], [-2.01, 7.33, 34.89], [-3.27, 11.09, 34.9], [-6.01, 8.08, 33.58], [-1.15, 9.7, 33.61], [-4.13, 8.71, 33.6], [-2.64, 9.21, 32.4], [-2.0, 7.3, 32.23], [-3.28, 11.12, 32.23], [-6.01, 8.09, 30.84], [-1.16, 9.7, 30.84], [-4.12, 8.71, 30.84], [-2.65, 9.22, 29.43], [-2.01, 7.33, 29.5], [-3.3, 11.09, 29.49], [-6.05, 8.07, 28.26], [-1.17, 9.69, 28.05], [-4.15, 8.72, 28.16], [-2.75, 9.2, 26.97], [-2.09, 7.36, 26.78], [-3.24, 11.11, 26.74], [-6.18, 8.04, 25.68], [-0.09, 9.66, 24.8], [-4.55, 8.74, 25.22], [-3.77, 12.58, 36.01], [-3.28, 5.25, 36.25], [-6.51, 4.18, 36.24], [-4.89, 4.71, 34.91], [-4.26, 2.84, 34.89], [-5.51, 6.59, 34.9], [-3.76, 12.58, 33.58], [-3.4, 5.2, 33.61], [-6.38, 4.22, 33.6], [-4.89, 4.71, 32.4], [-4.25, 2.81, 32.23], [-5.53, 6.62, 32.23], [-3.77, 12.58, 30.84], [-3.41, 5.21, 30.84], [-6.37, 4.22, 30.84], [-4.9, 4.7, 29.44], [-4.28, 2.8, 29.49], [-5.53, 6.59, 29.51], [-3.81, 12.6, 28.25], [-3.4, 5.24, 28.2], [-6.35, 4.16, 28.15], [-4.82, 4.71, 26.95], [-4.15, 2.79, 26.8], [-5.56, 6.6, 26.85], [-3.25, 12.73, 25.67], [-3.39, 5.12, 25.58], [-6.04, 4.4, 25.36]], "largest_force_eV_per_A": 0.091}, "notes_on_the_results": {"warnings": ["The joined cell has rearranged, moving an atom of O in MoO₂ by 1.5 Å, and another search could end elsewhere.", "Alone, the slab of MoO₂ has rearranged, moving an atom of O by 1.9 Å. Its bare levels are that slab's, and the work is measured against it."]}, "run_times": ["structure search with the learned potential PET-MAD and D3 (168 atoms): 309 s on 16 vCPUs (AMD EPYC).", "r²SCAN+rVV10 potentials and edges of a bulk crystal in our DFT code (2 atoms): 4 s on 16 vCPUs (AMD EPYC).", "HSE06 band edges of a bulk crystal in our DFT code (2 atoms): 4 s on 16 vCPUs (AMD EPYC).", "r²SCAN+rVV10 relaxation of a slab in our DFT code, 3 runs (60 to 168 atoms): 45 to 1,378 s each on 16 vCPUs (Intel Xeon).", "r²SCAN+rVV10 single point of a slab in our DFT code (168 atoms): 251 s on 60 vCPUs (AMD EPYC).", "r²SCAN+rVV10 single point of a slab in our DFT code, 2 runs (60 to 108 atoms): 115 to 207 s each on 16 vCPUs (Intel Xeon)."]}